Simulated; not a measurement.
{"property": "how strain changes a point defect's energies", "host": "monoclinic ZrO2", "formula": "ZrO2", "defect": "Y on a site of Zr paired with a vacancy of O", "symbol": "Y_Zr–v_O", "method": "Plane-wave PAW DFT, in a supercell of 144 sites with one k-point away from Γ, Gaussian smearing of 0.01 eV and no symmetry, at 0 K and without vibrations, dispersion or spin–orbit coupling. Each charge starts from its own lowest site, structure and spin, which a search of many sites, rebonded shapes and random moves had found in r²SCAN and HSE06, without strain and with an older build. HSE06 relaxed the atoms to 0.005 eV/Å without strain, and to 0.01 at each strain of the series. DD-r²SCAN and r²SCAN each moved the atoms again, without strain. Each method has its own lattice and elastic constants, and its cutoff's middle is 510 eV in HSE06, 570 eV in DD-r²SCAN and 570 eV in r²SCAN. DD-r²SCAN is a dielectric-dependent global hybrid on r²SCAN, whose 20.6% of exact exchange is the inverse of r²SCAN's optical permittivity. Each relaxed cell was searched for lower electronic states, with an open shell's net spin held. A strained one starts from the unstrained structure and magnetic order, so another form may come lower under strain. Dipoles come from the stress less the perfect supercell's, averaged over the defect's own symmetry. Charged formation energies have Kumagai and Oba's correction, with r²SCAN's static permittivity and its slope in the strain. Their dipoles take the band edge's own slope, in place of the program's estimated offset.", "known_error": "Against measurements, and as a share of their mean size, HSE06 missed the volumes of 12 dopants in Si, Ge, GaAs and diamond by 20% on average, the pressure shifts of 16 levels in Si, Ge, GaAs and InP by 19%, and the traceless dipoles of 6 defects in Si and diamond by 26%, with every clear sign right. Most of those levels' shifts are largely the band's own. No other host was checked, and so no oxide or nitride.", "definitions": "Strain and stress are positive in tension. The conventional cell's a lies along x and its b in the plane of x and y, and tensors are listed as xx, yy, zz, yz, xz and xy. The elastic dipole is minus the formation energy's slope in the strain, with the atoms' chemical potentials fixed. The relaxation volume is that energy's slope in the pressure, where 1 Å³ is 6.24 meV/GPa. It's the crystal's change of volume at a fixed number of sites. An atom's listed neighbours are only its nearest, and may leave out bonds that are over about a tenth longer. So these volumes and the series leave out the new site that a vacancy's atom may take elsewhere, which its formation volume and enthalpy would include. A charged defect's values depend on where its electrons go, and have the Fermi level tied to the valence band's top unless they name the conduction band. Where a strain splits either edge, dipoles and slopes take its mean, while the series takes the highest valence state and the lowest conduction one. Under biaxial strain the crystal is a film on the named plane with a free face, and under uniaxial stress a bar along the named direction with free sides, both by linear elasticity. The values hold only for the printed form and its copies under the host's symmetry. Any form on an unlike site or along an unlike bond wasn't strained, though it can lie close in energy and have slopes of the other sign.", "notes": ["All the methods share a supercell and k-point that needn't have the host's symmetry. Where an unpaired electron has nearly equal orbitals to choose from, that can pick one or turn the dipole."], "host_crystal": {"space_group": "P2_1/c", "a_b_c_Å": {"HSE06": [5.15, 5.197, 5.323], "DD-r²SCAN": [5.135, 5.199, 5.305], "r²SCAN": [5.153, 5.225, 5.33]}, "β_in_HSE06_degrees": 99.6, "volume_per_atom_Å3": {"HSE06": 11.71, "DD-r²SCAN": 11.65, "r²SCAN": 11.8}, "bulk_modulus_GPa": {"HSE06": 203, "DD-r²SCAN": 185, "r²SCAN": 176}, "elastic_constants_in_HSE06_GPa": {"C11": 344, "C12": 177, "C13": 107, "C15": 45, "C22": 393, "C23": 170, "C25": -6, "C33": 293, "C35": 1, "C44": 87, "C46": -10, "C55": 92, "C66": 130}, "band_gap_eV": {"HSE06": 5.3, "DD-r²SCAN": 6.02, "r²SCAN": 4.15}, "gap_under_pressure_meV_per_GPa": {"HSE06": -3.6, "DD-r²SCAN": 1.9, "r²SCAN": 0.8}, "dipole_to_add_per_unit_charge_for_the_conduction_band_in_HSE06_eV": [0.1, 3.7, -3.5, 0.0, -2.1, 0.0]}, "states": [{"charge": 1, "net_spin_μB": 0, "structure_in_HSE06": {"point_group_within_0.1_Å": "1", "in_words": "One Y has 6 O at 2.15 to 2.31 Å, and lies on a site of Zr, which in the perfect crystal has 7 neighbours at a mean 2.15 Å. A site of O, which in the perfect crystal has 3 neighbours at a mean 2.08 Å, is empty, with 1 Y at 2.16 Å and 2 Zr at 2.28 to 2.34 Å from its middle. The host's other largest moves are O by 0.39 Å and O by 0.36 Å.", "nearest_atoms_Å": ["Y 0.92 -0.55 0.17", "O -2.86 0.97 -0.96", "O -0.47 -2.01 0.92", "O 1.57 1.00 1.59", "O 2.44 -1.71 -0.91", "O -0.02 -1.18 -1.76", "O 1.99 -1.64 1.82", "Zr -2.22 2.23 0.65", "O 1.96 1.06 -1.11", "Zr -1.70 -0.22 -2.24", "O -1.22 1.17 2.17"]}, "Bader_charges_and_volumes_in_HSE06": "Y +2.24 e and 12.8 Å³; the perfect host's O -1.36 e and 12.7 Å³; the perfect host's Zr +2.73 e and 9.8 Å³", "elastic_dipole_eV": {"HSE06": [4.6, 6.6, 7.5, 0.0, 1.4, -0.4], "DD-r²SCAN": [4.6, 6.9, 6.8, -0.1, 1.6, -0.3], "r²SCAN": [4.4, 6.8, 6.4, -0.1, 1.5, -0.3]}, "relaxation_volume_Å3": {"HSE06": 4.7, "DD-r²SCAN": 4.6, "r²SCAN": 4.7}, "relaxation_volume_with_the_Fermi_level_at_the_conduction_band_Å3": {"HSE06": 4.1, "DD-r²SCAN": 4.9, "r²SCAN": 4.8}, "slopes_of_the_formation_energy": {"meV_per_%_of_biaxial_strain": {"(0 0 1)": {"HSE06": -36, "DD-r²SCAN": -40, "r²SCAN": -42}}, "meV_per_%_of_strain_under_uniaxial_stress": {"[1 0 0]": {"HSE06": -3, "DD-r²SCAN": -4, "r²SCAN": -4}}}}, {"charge": 0, "net_spin_μB": 1, "structure_in_HSE06": {"point_group_within_0.04_Å": "1", "in_words": "One Y has 6 O at 2.15 to 2.28 Å, and lies on a site of Zr, which in the perfect crystal has 7 neighbours at a mean 2.15 Å. A site of O, which in the perfect crystal has 3 neighbours at a mean 2.08 Å, is empty, with 1 Y at 2.10 Å and 2 Zr at 2.15 to 2.24 Å from its middle. The largest moments, in μB, are 0.32 on Zr, 0.26 on Zr and 0.16 on Y.", "nearest_atoms_Å": ["Y 0.60 0.78 -0.35", "Zr -2.40 -1.91 0.06", "O -1.27 1.81 -0.65", "O 1.32 2.29 1.13", "O -0.27 -0.07 -2.23", "Zr 0.17 -1.49 2.35", "O 1.75 2.32 -1.59", "O 1.63 -0.37 1.32", "O 2.22 -0.43 -1.39"]}, "Bader_charges_and_volumes_in_HSE06": "Y +2.19 e and 12.9 Å³", "elastic_dipole_eV": {"HSE06": [6.1, 4.2, 4.7, 0.5, 1.9, 0.7], "DD-r²SCAN": [6.5, 4.3, 5.3, 0.5, 1.9, 0.5], "r²SCAN": [6.2, 4.1, 5.0, 0.5, 1.9, 0.5]}, "relaxation_volume_Å3": {"HSE06": 3.8, "DD-r²SCAN": 4.6, "r²SCAN": 4.5}, "slopes_of_the_formation_energy": {"meV_per_%_of_biaxial_strain": {"(0 0 1)": {"HSE06": -50, "DD-r²SCAN": -47, "r²SCAN": -46}}, "meV_per_%_of_strain_under_uniaxial_stress": {"[1 0 0]": {"HSE06": -28, "DD-r²SCAN": -34, "r²SCAN": -32}}}}, {"charge": -1, "net_spin_μB": 0, "structure_in_HSE06": {"point_group_within_0.1_Å": "1", "in_words": "One Y has 6 O at 2.16 to 2.38 Å, and lies on a site of Zr, which in the perfect crystal has 7 neighbours at a mean 2.15 Å. A site of O, which in the perfect crystal has 3 neighbours at a mean 2.08 Å, is empty, with 1 Y at 2.00 Å and 2 Zr at 2.04 to 2.16 Å from its middle.", "nearest_atoms_Å": ["Y 0.57 0.75 -0.33", "Zr -2.28 -1.83 0.07", "O -1.22 1.89 -0.71", "Zr 0.16 -1.41 2.27", "O -0.22 0.01 -2.30", "O 1.33 2.31 1.11", "O 1.74 -0.33 1.32", "O 2.25 -0.40 -1.41", "O 1.78 2.36 -1.61"]}, "Bader_charges_and_volumes_in_HSE06": "Y +2.13 e and 13.0 Å³", "elastic_dipole_eV": {"HSE06": [8.5, 4.8, 3.5, 0.7, 1.7, 0.0], "DD-r²SCAN": [9.5, 5.0, 5.2, 0.6, 1.5, -0.2], "r²SCAN": [8.9, 4.7, 4.5, 0.6, 1.6, -0.1]}, "relaxation_volume_Å3": {"HSE06": 4.2, "DD-r²SCAN": 5.7, "r²SCAN": 5.4}, "relaxation_volume_with_the_Fermi_level_at_the_conduction_band_Å3": {"HSE06": 4.8, "DD-r²SCAN": 5.4, "r²SCAN": 5.3}, "slopes_of_the_formation_energy": {"meV_per_%_of_biaxial_strain": {"(0 0 1)": {"HSE06": -93, "DD-r²SCAN": -87, "r²SCAN": -84}}, "meV_per_%_of_strain_under_uniaxial_stress": {"[1 0 0]": {"HSE06": -53, "DD-r²SCAN": -63, "r²SCAN": -57}}}}], "levels": [{"transition": "(+1/0)", "notes": ["These charges' lowest forms are different centres, on unlike sites, along unlike axes or with their parts exchanged. So this level and its shifts hold only if the defect can move from one to the other."], "above_the_valence_band_eV": {"HSE06": 3.89, "DD-r²SCAN": 4.2, "r²SCAN": 3.07}, "growth_of_its_distance_from_the_valence_band_meV_per_GPa": {"HSE06": -5, "DD-r²SCAN": 0, "r²SCAN": -1}, "growth_of_its_distance_from_the_conduction_band_meV_per_GPa": {"HSE06": 2, "DD-r²SCAN": 2, "r²SCAN": 2}}, {"transition": "(0/-1)", "above_the_valence_band_eV": {"HSE06": 4.51, "DD-r²SCAN": 4.94, "r²SCAN": 3.75}, "growth_of_its_distance_from_the_valence_band_meV_per_GPa": {"HSE06": 3, "DD-r²SCAN": 7, "r²SCAN": 5}, "growth_of_its_distance_from_the_conduction_band_meV_per_GPa": {"HSE06": -6, "DD-r²SCAN": -5, "r²SCAN": -5}}], "agreement_of_the_methods": "Each of the defect's volumes and slopes has 3 methods. Of the 13 that aren't close to zero, they agree on every sign, and their range is a median 17% of the largest size. They differ on the order of the charges' volumes.", "series_in_HSE06": {"hydrostatic_pressure": {"volume_change_%": [-1.5, 0.0, 1.5], "pressure_GPa": [2.91, 0.0, -3.05], "band_gap_eV": [5.294, 5.296, 5.311], "charge_+1": {"change_in_formation_energy_meV": [83, 0, -95], "the_same_at_the_conduction_band_meV": [81, 0, -81], "mean_distance_from_Y_to_its_6_nearest_O_Å": [2.215, 2.224, 2.234], "mean_distance_from_an_empty_site_of_O_to_its_neighbours_Å": [2.243, 2.259, 2.277]}, "charge_0": {"change_in_formation_energy_meV": [74, 0, -73], "mean_distance_from_Y_to_its_6_nearest_O_Å": [2.234, 2.243, 2.253], "mean_distance_from_an_empty_site_of_O_to_its_neighbours_Å": [2.151, 2.165, 2.182]}, "charge_-1": {"change_in_formation_energy_meV": [90, 0, -74], "mean_distance_from_Y_to_its_6_nearest_O_Å": [2.261, 2.271, 2.283], "mean_distance_from_an_empty_site_of_O_to_its_neighbours_Å": [2.058, 2.068, 2.081]}, "(+1/0)_between_different_centres_above_the_valence_band_eV": [3.878, 3.888, 3.91], "(0/-1)_above_the_valence_band_eV": [4.524, 4.508, 4.507]}, "biaxial_strain_on_(0 0 1)": {"strain_%": [-2.0, -1.0, 0.0, 1.0, 2.0], "stress_GPa": [-8.19, -4.09, 0.0, 3.97, 7.74], "volume_change_per_unit_strain": 1.05, "band_gap_eV": [5.553, 5.396, 5.296, 5.226, 5.17], "rise_of_the_valence_top_beyond_its_mean_slope_meV": [-42, -12, 0, -10, -36], "charge_+1": {"change_in_formation_energy_meV": [4, 18, 0, -51, -126], "the_same_at_the_conduction_band_meV": [261, 118, 0, -121, -252], "mean_distance_from_Y_to_its_6_nearest_O_Å": [2.214, 2.218, 2.224, 2.231, 2.238], "mean_distance_from_an_empty_site_of_O_to_its_neighbours_Å": [2.231, 2.243, 2.259, 2.275, 2.29]}, "charge_0": {"change_in_formation_energy_meV": [74, 44, 0, -55, -120], "mean_distance_from_Y_to_its_6_nearest_O_Å": [2.234, 2.238, 2.243, 2.248, 2.254], "mean_distance_from_an_empty_site_of_O_to_its_neighbours_Å": [2.129, 2.146, 2.165, 2.184, 2.203]}, "charge_-1": {"change_in_formation_energy_meV": [193, 97, 0, -90, -176], "mean_distance_from_Y_to_its_6_nearest_O_Å": [2.263, 2.266, 2.271, 2.277, 2.283], "mean_distance_from_an_empty_site_of_O_to_its_neighbours_Å": [2.03, 2.048, 2.068, 2.087, 2.107]}, "(+1/0)_between_different_centres_above_the_valence_band_eV": [3.958, 3.914, 3.888, 3.883, 3.894], "(0/-1)_above_the_valence_band_eV": [4.627, 4.561, 4.508, 4.473, 4.453]}, "uniaxial_stress_along_[1 0 0]": {"strain_%": [-1.0, 0.0, 1.0], "stress_GPa": [-2.3, 0.0, 2.43], "volume_change_per_unit_strain": 0.47, "band_gap_eV": [5.296, 5.296, 5.285], "charge_+1": {"change_in_formation_energy_meV": [1, 0, -6], "the_same_at_the_conduction_band_meV": [1, 0, -17], "mean_distance_from_Y_to_its_6_nearest_O_Å": [2.223, 2.224, 2.226], "mean_distance_from_an_empty_site_of_O_to_its_neighbours_Å": [2.256, 2.259, 2.263]}, "charge_0": {"change_in_formation_energy_meV": [27, 0, -30], "mean_distance_from_Y_to_its_6_nearest_O_Å": [2.241, 2.243, 2.245], "mean_distance_from_an_empty_site_of_O_to_its_neighbours_Å": [2.161, 2.165, 2.17]}, "charge_-1": {"change_in_formation_energy_meV": [52, 0, -52], "mean_distance_from_Y_to_its_6_nearest_O_Å": [2.269, 2.271, 2.274], "mean_distance_from_an_empty_site_of_O_to_its_neighbours_Å": [2.065, 2.068, 2.072]}, "(+1/0)_between_different_centres_above_the_valence_band_eV": [3.914, 3.888, 3.864], "(0/-1)_above_the_valence_band_eV": [4.533, 4.508, 4.486]}}, "run_times": ["HSE06 relaxation and search for lower states of the perfect supercell, in the DFT code (144 atoms): 37 s on one H200.", "HSE06 relaxation and search for lower states, in the DFT code, 3 runs (143 atoms): 32 to 40 s each on one H100.", "HSE06 relaxations and searches for lower states under strain of the perfect supercell, in the DFT code, 2 runs (144 atoms): 54 to 107 s each on one H100.", "HSE06 relaxations and searches for lower states under strain of the perfect supercell, in the DFT code (144 atoms): 51 s on one H200.", "HSE06 relaxations and searches for lower states under strain, in the DFT code, 3 runs (143 atoms): 178 to 280 s each on one H100.", "DD-r²SCAN relaxation and search for lower states of the perfect supercell, in the DFT code (144 atoms): 49 s on one H200.", "DD-r²SCAN relaxation and search for lower states, in the DFT code, 3 runs (143 atoms): 44 to 59 s each on one H100.", "r²SCAN relaxation and search for lower states of the perfect supercell, in the DFT code (144 atoms): 147 s on 8 vCPUs (AMD EPYC).", "r²SCAN relaxation and search for lower states, in the DFT code, 3 runs (143 atoms): 237 to 702 s each on 8 vCPUs (AMD EPYC 9755)."]}